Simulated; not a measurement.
{"formula": "Y4Ti3O12", "space_group": "P-1", "property": "orbital make-up of the electronic states", "method": {"name": "r²SCAN, with Löwdin's projections of the states", "program": "our DFT code", "known_error": "In our tests on 61 crystals, our DFT code and VASP agreed within 0.05 eV on a centre and 1 point on a share nine times in ten, but another choice of orbitals often changes a share by 10 to 60% of itself, and typically moves a centre by 0.1 eV, or by 0.3 for an early metal's d and 0.7 for a metal's p."}, "notes": ["Our DFT code projects the states on free atoms' orbitals, made orthogonal by Löwdin's method, and our own script averages over energy, so counts and shares are approximate.", "A shell's centre is the mean energy of the middle 80% of its filled states, over all its element's atoms, and its marks are the means around their 10% and 90% points. Its count includes its share of the bonds, so a formally empty shell has one too.", "What a shell has below the lowest energy that is counted, as in the 2s bands of N, O and F, is left out, so its count can be short.", "Energies are from the valence-band top, and states are counted down to −12 eV. A shell may have gaps between its marks, so its centre is a mean and needn't be a level. Weight in a distant band can pull a mark far out, and the centre too.", "The shares of the highest filled and the lowest empty state are means over any states that are degenerate with them. Those within 0.3 eV can differ, since a flatter band nearby can outweigh that state.", "The rest of the states lies in shells that aren't named, such as most elements' outer s, or in no orbital, as between the atoms. Most metals' empty p shells aren't projected on, so their neighbours' counts and shares take in part of that weight.", "The d shell of Y is wide enough to take in part of the neighbours' states, so its weight in the filled states can be too high.", "The remaining notes are on the crystal's structure and ground state.", "In a wide-gap oxide of Ti, V, Nb, Ta, Mo or W, the gap in r²SCAN is typically 0 to 15% below the measured edge of absorption, by our tests."], "caution": "The crystal's structure or ground state is in some doubt; see the notes after the results.", "values": {"filled_shells": {"Y 4d": {"electrons_per_atom": 1.2, "centre_eV": -2.68, "lower_mark_eV": -4.0, "upper_mark_eV": -1.0}, "Ti 3d": {"electrons_per_atom": 2.0, "centre_eV": -3.11, "lower_mark_eV": -4.1, "upper_mark_eV": -1.5}, "O 2p": {"electrons_per_atom": 4.9, "centre_eV": -2.21, "lower_mark_eV": -3.9, "upper_mark_eV": -0.7}}, "shares_within_0.3_eV_of_the_valence_band_top_percent": {"O 2p": 92, "Y 4d": 4, "Ti 3d": 2, "the rest": 2}, "shares_within_0.3_eV_of_the_conduction_band_bottom_percent": {"Ti 3d": 83, "O 2p": 11, "Y 4d": 3, "the rest": 3}, "shares_of_the_highest_filled_state_percent": {"O 2p": 94, "Y 4d": 3, "Ti 3d": 1, "the rest": 2}, "shares_of_the_lowest_empty_state_percent": {"Ti 3d": 84, "O 2p": 9, "Y 4d": 4, "the rest": 3}}, "structure": {"cell": {"a": 6.171, "b": 6.386, "c": 12.791, "alpha": 99.35, "beta": 102.93, "gamma": 96.06}, "sites": [["Y", "2i", 0.1067, 0.1364, 0.4063], ["Y", "2i", 0.2251, 0.3956, 0.688], ["Y", "2i", 0.209, 0.402, 0.1808], ["Y", "2i", 0.3724, 0.709, 0.9569], ["Ti", "2i", 0.0625, 0.1518, 0.8946], ["Ti", "2i", 0.3286, 0.646, 0.443], ["Ti", "2i", 0.4981, 0.9738, 0.7155], ["O", "2i", 0.0242, 0.7765, 0.98], ["O", "2i", 0.0941, 0.4077, 0.8447], ["O", "2i", 0.0914, 0.432, 0.3403], ["O", "2i", 0.0922, 0.8064, 0.4581], ["O", "2i", 0.1742, 0.0315, 0.2148], ["O", "2i", 0.2166, 0.0507, 0.6998], ["O", "2i", 0.4136, 0.5376, 0.0901], ["O", "2i", 0.33, 0.4321, 0.5331], ["O", "2i", 0.3303, 0.0649, 0.9311], ["O", "2i", 0.4083, 0.7129, 0.3139], ["O", "2i", 0.4375, 0.7224, 0.7702], ["O", "2i", 0.4847, 0.1384, 0.419]], "relaxed_in": "r²SCAN", "starting_structure": "a guess, made by putting other elements into a known structure and scaling its cell"}, "ground_state": {"method": "r²SCAN", "program": "our DFT code", "energy_above_hull_meV_per_atom": 57, "magnetic_order": "none"}, "notes_on_the_results": {"notes": ["The remaining notes are on the crystal's structure and ground state.", "The crystal's relaxation moved far from the starting structure."]}, "run_times": {"this_property": ["Our DFT code, r²SCAN single point with density of states (38 atoms, 60 k-points, 450-point k-mesh for the density of states): 2.0 min on 16 vCPUs (AMD EPYC)."]}}